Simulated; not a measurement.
{"material": "F-43m GaSb(110) on I-42m Cu₂ZnGeSe₄(101)", "family": "junctions of semiconductors and insulators", "design": {"substrate": "Cu2ZnGeSe4", "film": "GaSb", "fit": 1}, "method": "One abrupt interface between two stoichiometric slabs in vacuum, at 0 K, with the film strained to the substrate. Indices are on the axes of each space group's standard setting. Each crystal was relaxed beforehand in r²SCAN+rVV10 in VASP. The learned potential PET-MAD ranked its faces and endings, and with D3 chose the arrangement, and but for magnetic metals and some other magnets set the film's thinning and inner displacements and each slab's far face, which DFT holds as they are. r²SCAN+rVV10 in our DFT code (PAW, 480 eV, dipole correction) relaxed up to 6 Å on each side of the interface, and the same atoms of each slab alone, for up to three pairs of endings. The values are those of the pair with the highest work of separation less the cost of its two cuts, which is the potential's less what the bare slabs gain in DFT. Band edges are those of the unstrained bulk crystals in HSE06, plus any spin–orbit shift from r²SCAN in VASP, lined up by the atoms' potentials in each slab's middle, and followed to the interface along any field there.", "check_against_measurements": {"summary": "The valence offsets were compared with published measurements on 103 pairs, whatever face was measured, and the conduction offsets on 40, many of them derived from measured gaps. They were 0.91 and 0.93 eV off (root mean square). Half of the valence offsets were within 0.38 eV, but 19 missed by over 1 eV, and the worst by 3.9 eV. Sorted afterwards, those with a face that is said to be made neutral by a partly filled plane, or with a warning of a field, did no better than predicting no change, and those with a gap of over 6 eV were about 1.2 eV off. The work and the dipole are unchecked. About a fifth of the library was added after this comparison: most of its magnets, ordered alloys and semimetals, every crystal of over 24 atoms, and those with Pr, Nd or a noble gas.", "properties": {"valence offset": {"bar": "missed, with a mean error in a change of 0.92 eV, against a bar of 0.35 and 1.76 for predicting no change", "least_change_taken_as_resolved": "0.95 eV"}, "conduction offset": {"bar": "missed, with a mean error in a change of 0.70 eV, against a bar of 0.35 and 1.42 for predicting no change", "least_change_taken_as_resolved": "0.95 eV"}}}, "known_limit": "Our DFT code often warns that a k-mesh, which is shifted off Γ, lacks the crystal's symmetry. For 107 bulk crystals with that warning, the HSE06 gaps were within 0.1 eV of VASP's. Its effect on the slabs is untested.", "warnings": ["Nothing tests how far the two crystals would react in time, or whether this interface could be grown. Other faces, endings or oxygen contents can give very different values."], "caution": "Some of these results are doubtful; see the notes after them.", "substrate": {"formula": "Cu2ZnGeSe4", "space_group": "I-42m", "lattice_lengths_A": [5.562, 5.562, 11.136], "face": "(101)", "cells_in_the_ending": 1, "outer_planes_before_relaxing": "Cu, Se at 0.6 Å, Zn at 1.2 Å, Se at 1.9 Å", "on_the_relaxed_bare_face": "each element's outermost atom lies at a depth of 0.0 Å for Se, 0.8 Å for Cu, 1.5 Å for Zn and 3.6 Å for Ge", "hse06_gap_eV": 0.8, "r2scan_rvv10_gap_without_spin_orbit_coupling_eV": 0.11, "spin_orbit_coupling_included": true, "bare_ionisation_energy_eV": 5.74, "bare_electron_affinity_eV": 4.94}, "film": {"formula": "GaSb", "space_group": "F-43m", "lattice_lengths_A": [6.11, 6.11, 6.11], "face": "(110)", "cells_in_the_ending": 1, "outer_planes_before_relaxing": "GaSb, GaSb at 2.2 Å", "on_the_relaxed_bare_face": "each element's outermost atom lies at a depth of 0.0 Å for Sb and 0.8 Å for Ga", "note": "The lattice lengths are the unstrained crystal's, and the bare levels the strained film's.", "hse06_gap_eV": 0.61, "r2scan_rvv10_gap_without_spin_orbit_coupling_eV": 0.49, "spin_orbit_coupling_included": true, "bare_ionisation_energy_eV": 4.53, "bare_electron_affinity_eV": 3.92}, "fit": "4 cells of GaSb(110) on 3 of Cu₂ZnGeSe₄(101), with [1-1-1] along [1-3-1], in 103.8 Å² and 208 atoms; the film is strained by +1.9% and −3.5% in the plane and +0.0% along its normal", "values": {"valence_offset_eV": 0.76, "conduction_offset_eV": 0.58, "work_of_separation_J_per_m2": 0.77, "shortest_distance_across_A": 2.46, "interface_dipole_eV": -0.44, "alignment": "staggered (type II), with the lower conduction edge in Cu₂ZnGeSe₄ and the higher valence edge in GaSb"}, "standard_errors": {"valence_offset_eV": 0.2, "conduction_offset_eV": 0.2, "interface_dipole_eV": 0.2}, "definitions": {"valence_offset_eV": "The film's valence edge less the substrate's.", "conduction_offset_eV": "The film's conduction edge less the substrate's.", "work_of_separation_J_per_m2": "The energy to part the interface into two relaxed slabs, with the film still strained.", "shortest_distance_across_A": "The shortest distance between an atom of the substrate and one of the film.", "interface_dipole_eV": "How far joining raises the film's levels against the substrate's, from where a common vacuum level puts them.", "standard_errors": "Rough allowances for tied endings, a field in a slab, charge in r²SCAN's bands or a semimetal's gap on the k-mesh. They aren't statistical, and leave out the method's own error."}, "search": ["the learned potential PET-MAD, with D3's dispersion, relaxed 32 placings of 2 pairs of endings, and has a work of separation of 0.76 J/m² for this one", "Cu₂ZnGeSe₄ ends, before relaxing and in one cell of its face, in Cu, Se at 0.6 Å, Zn at 1.2 Å, Se at 1.9 Å", "GaSb ends, before relaxing and in one cell of its face, in GaSb, GaSb at 2.2 Å"], "other_endings": ["in the same DFT with Cu₂ZnGeSe₄ ending in Se, Ge at 0.6 Å, Se at 1.2 Å, Cu at 1.8 Å, which ranks 0.06 J/m² behind: valence offset +0.46 eV, conduction offset +0.28 eV, dipole −0.73 eV and work of separation 0.71 J/m², with a bare ionisation energy of 5.72 eV for Cu₂ZnGeSe₄ and Ga–Se nearest across (its joined cell's furthest atom, of Ga, moved 0.57 Å)"], "bonding": "shortest distance across 2.46 Å (Sb–Cu, the film's atom first); contacts within 1.17 times their covalent radii and 0.7 Å of both atoms' shortest: Sb–Cu 2.9 per nm² at 2.46–2.54 Å, Ga–Se 2.9 per nm² at 2.46–2.62 Å, Sb–Zn 1.9 per nm² at 2.82–2.83 Å", "structure": {"cell_A": [[8.342, 6.224, 0.0], [-8.342, 6.224, 0.0], [0.0, 0.0, 61.44]], "symbols": "Se Ge Se Cu Se Zn Se Cu Se Ge Se Cu Se Zn Se Cu Se Ge Se Cu Se Zn Se Cu Se Ge Se Cu Se Zn Se Cu Se Ge Se Cu Se Zn Se Cu Se Ge Se Cu Se Zn Se Cu Se Ge Se Cu Se Zn Se Cu Se Ge Se Cu Se Zn Se Cu Se Ge Se Cu Se Zn Se Cu Se Ge Se Cu Se Zn Se Cu Se Ge Se Cu Se Zn Se Cu Se Ge Se Cu Se Zn Se Cu Se Ge Se Cu Se Zn Se Cu Se Ge Se Cu Se Zn Se Cu Se Ge Se Cu Se Zn Se Cu Ga Sb Ga Sb Ga Sb Ga Sb Ga Sb Ga Sb Ga Sb Ga Sb Ga Sb Ga Sb Ga Sb Ga Sb Ga Sb Ga Sb Ga Sb Ga Sb Ga Sb Ga Sb Ga Sb Ga Sb Ga Sb Ga Sb Ga Sb Ga Sb Ga Sb Ga Sb Ga Sb Ga Sb Ga Sb Ga Sb Ga Sb Ga Sb Ga Sb Ga Sb Ga Sb Ga Sb Ga Sb Ga Sb Ga Sb Ga Sb Ga Sb Ga Sb Ga Sb Ga Sb", "substrate_atoms": 120, "positions_from_the_learned_potential_A": [[-4.39, 5.48, 6.91], [0.41, 7.25, 8.03], [1.46, 9.34, 7.91], [-0.01, 11.12, 8.63], [-1.47, 6.81, 9.36], [2.78, 8.85, 9.94], [-4.11, 4.46, 10.6], [-0.01, 6.27, 11.2], [1.38, 8.1, 11.86], [-0.0, 9.97, 12.46], [-6.98, 5.65, 13.04], [2.78, 7.48, 13.7], [-1.36, 9.3, 14.32], [-5.56, 4.99, 14.95], [1.42, 6.91, 15.57], [-0.0, 8.73, 16.19], [1.36, 10.56, 16.86], [2.78, 6.24, 17.44], [-1.42, 8.13, 18.01], [2.78, 9.97, 18.68], [-4.14, 5.56, 19.3], [-0.0, 7.48, 19.92], [1.42, 9.4, 20.55], [-0.0, 11.21, 21.17], [-1.42, 6.82, 21.83], [2.78, 8.72, 22.41], [-4.2, 4.39, 22.99], [-0.0, 6.23, 23.66], [1.42, 8.04, 24.27], [-0.0, 9.96, 24.9], [-6.92, 5.66, 25.52], [2.81, 7.51, 26.14], [-4.13, 3.08, 26.86], [-5.51, 4.96, 27.33], [1.36, 6.84, 27.92], [-0.03, 8.66, 28.58], [1.31, 10.6, 29.05], [-2.51, 6.22, 29.88], [-1.17, 8.12, 30.6], [2.57, 9.94, 30.9], [6.73, 5.48, 6.91], [-5.15, 7.25, 8.03], [-4.1, 9.34, 7.91], [2.77, 4.89, 8.63], [-7.04, 6.81, 9.36], [-2.78, 8.85, 9.94], [-1.33, 10.69, 10.6], [-5.58, 6.27, 11.2], [-4.19, 8.1, 11.86], [2.78, 3.75, 12.46], [4.14, 5.65, 13.04], [-2.78, 7.48, 13.7], [1.42, 3.07, 14.32], [5.56, 4.99, 14.95], [-4.14, 6.91, 15.57], [2.78, 2.5, 16.19], [4.14, 4.34, 16.86], [-2.78, 6.24, 17.44], [1.36, 1.91, 18.01], [-2.78, 9.97, 18.68], [6.98, 5.56, 19.3], [-5.56, 7.48, 19.92], [4.2, 3.18, 20.55], [2.78, 4.99, 21.17], [-6.98, 6.82, 21.83], [-2.78, 8.72, 22.41], [-1.42, 10.62, 22.99], [-5.56, 6.23, 23.66], [-4.14, 8.04, 24.27], [2.78, 3.74, 24.9], [4.2, 5.66, 25.52], [-2.87, 7.41, 26.23], [-1.44, 9.26, 26.77], [5.53, 4.91, 27.36], [-4.2, 6.83, 28.15], [2.64, 2.42, 28.73], [4.17, 4.23, 29.24], [0.32, 0.33, 29.29], [1.31, 1.84, 30.8], [-2.45, 10.03, 30.77], [1.17, 5.48, 6.91], [5.97, 7.25, 8.03], [-1.32, 3.12, 7.91], [-2.79, 4.89, 8.63], [4.09, 6.81, 9.36], [-0.0, 2.62, 9.94], [1.45, 4.46, 10.6], [5.55, 6.27, 11.2], [-1.41, 1.88, 11.86], [-2.78, 3.75, 12.46], [-1.42, 5.65, 13.04], [-0.0, 1.26, 13.7], [4.2, 9.3, 14.32], [-0.0, 4.99, 14.95], [6.98, 6.91, 15.57], [-2.78, 2.5, 16.19], [-1.42, 4.34, 16.86], [-0.0, 0.01, 17.44], [4.14, 8.13, 18.01], [-0.0, 3.74, 18.68], [1.42, 5.56, 19.3], [5.56, 7.48, 19.92], [-1.36, 3.18, 20.55], [-2.78, 4.99, 21.17], [4.14, 6.82, 21.83], [-0.0, 2.5, 22.41], [1.36, 4.39, 22.99], [5.56, 6.23, 23.66], [-1.36, 1.82, 24.27], [-2.78, 3.74, 24.9], [-1.36, 5.66, 25.52], [-0.06, 1.2, 26.22], [1.39, 3.03, 26.79], [0.03, 4.93, 27.31], [6.73, 6.93, 27.96], [-2.83, 2.6, 28.84], [-1.15, 4.28, 29.27], [2.68, 6.11, 29.83], [3.94, 8.13, 30.54], [0.91, 4.17, 30.6], [3.95, 6.59, 53.73], [6.03, 5.27, 54.53], [-2.3, 10.21, 52.19], [-4.38, 8.6, 52.06], [-0.22, 0.83, 49.92], [6.04, 5.45, 49.95], [-2.3, 10.17, 47.77], [-0.22, 8.59, 47.77], [-0.22, 0.84, 45.61], [6.04, 5.47, 45.61], [-2.3, 10.17, 43.45], [-0.22, 8.59, 43.45], [-0.22, 0.84, 41.29], [6.04, 5.47, 41.29], [-2.3, 10.17, 39.13], [-0.22, 8.59, 39.13], [-0.2, 0.87, 36.95], [6.07, 5.48, 36.99], [-2.22, 10.3, 34.75], [-0.27, 8.57, 34.85], [0.03, 0.7, 32.73], [6.16, 5.5, 32.54], [-0.22, 0.37, 53.73], [-6.48, 5.27, 54.53], [1.87, 10.21, 52.19], [-0.21, 8.6, 52.06], [-4.39, 7.05, 49.92], [-6.47, 5.45, 49.95], [1.87, 10.17, 47.77], [3.95, 8.59, 47.77], [-4.39, 7.06, 45.61], [-6.47, 5.47, 45.61], [1.87, 10.17, 43.45], [3.95, 8.59, 43.45], [-4.39, 7.06, 41.29], [-6.47, 5.47, 41.29], [1.87, 10.17, 39.13], [3.95, 8.59, 39.13], [-4.37, 7.1, 36.94], [-6.46, 5.5, 37.02], [1.86, 10.06, 34.99], [3.96, 8.52, 34.87], [-4.38, 6.69, 33.23], [-6.4, 5.17, 32.81], [-0.22, 6.59, 53.73], [1.86, 5.27, 54.53], [1.87, 3.98, 52.19], [-0.21, 2.38, 52.06], [3.96, 7.05, 49.92], [1.87, 5.45, 49.95], [1.87, 3.95, 47.77], [-4.39, 8.59, 47.77], [3.95, 7.06, 45.61], [1.87, 5.47, 45.61], [1.87, 3.95, 43.45], [-4.39, 8.59, 43.45], [3.95, 7.06, 41.29], [1.87, 5.47, 41.29], [1.87, 3.95, 39.13], [-4.39, 8.59, 39.13], [3.97, 7.02, 37.0], [1.86, 5.47, 36.94], [1.83, 4.03, 34.7], [-4.37, 8.74, 34.81], [4.07, 7.02, 32.71], [1.81, 5.59, 32.5], [-4.4, 6.59, 53.73], [-2.31, 5.27, 54.53], [-2.3, 3.98, 52.19], [3.96, 8.6, 52.06], [-0.22, 7.05, 49.92], [-2.3, 5.45, 49.95], [-2.3, 3.95, 47.77], [-0.22, 2.36, 47.77], [-0.22, 7.06, 45.61], [-2.3, 5.47, 45.61], [-2.3, 3.95, 43.45], [-0.22, 2.36, 43.45], [-0.22, 7.06, 41.29], [-2.3, 5.47, 41.29], [-2.3, 3.95, 39.13], [-0.22, 2.36, 39.13], [-0.25, 7.04, 36.98], [-2.32, 5.45, 36.94], [-2.34, 3.9, 34.76], [-0.18, 2.38, 34.77], [-0.39, 7.03, 32.72], [-2.35, 5.31, 32.52]], "relaxed_positions_A": [[-4.39, 5.48, 6.91], [0.41, 7.25, 8.03], [1.46, 9.34, 7.91], [-0.01, 11.12, 8.63], [-1.47, 6.81, 9.36], [2.78, 8.85, 9.94], [-4.11, 4.46, 10.6], [-0.01, 6.27, 11.2], [1.38, 8.1, 11.86], [0.0, 9.97, 12.46], [-6.98, 5.65, 13.04], [2.78, 7.48, 13.7], [-1.36, 9.3, 14.32], [-5.56, 4.99, 14.95], [1.42, 6.91, 15.57], [0.0, 8.73, 16.19], [1.36, 10.56, 16.86], [2.78, 6.24, 17.44], [-1.42, 8.13, 18.01], [2.78, 9.97, 18.68], [-4.14, 5.56, 19.3], [0.0, 7.48, 19.92], [1.42, 9.4, 20.55], [0.0, 11.21, 21.17], [-1.42, 6.82, 21.83], [2.78, 8.72, 22.41], [-4.2, 4.39, 22.99], [0.0, 6.23, 23.66], [1.42, 8.04, 24.27], [0.0, 9.96, 24.9], [-6.92, 5.66, 25.52], [2.81, 7.51, 26.14], [-4.12, 3.08, 26.86], [-5.51, 4.95, 27.34], [1.35, 6.84, 27.91], [-0.04, 8.66, 28.59], [1.32, 10.58, 29.06], [-2.51, 6.21, 29.87], [-1.19, 8.11, 30.6], [2.56, 9.94, 30.93], [6.73, 5.48, 6.91], [-5.15, 7.25, 8.03], [-4.1, 9.34, 7.91], [2.77, 4.89, 8.63], [-7.04, 6.81, 9.36], [-2.78, 8.85, 9.94], [-1.33, 10.69, 10.6], [-5.58, 6.27, 11.2], [-4.19, 8.1, 11.86], [2.78, 3.75, 12.46], [4.14, 5.65, 13.04], [-2.78, 7.48, 13.7], [1.42, 3.07, 14.32], [5.56, 4.99, 14.95], [-4.14, 6.91, 15.57], [2.78, 2.5, 16.19], [4.14, 4.34, 16.86], [-2.78, 6.24, 17.44], [1.36, 1.91, 18.01], [-2.78, 9.97, 18.68], [6.98, 5.56, 19.3], [-5.56, 7.48, 19.92], [4.2, 3.18, 20.55], [2.78, 4.99, 21.17], [-6.98, 6.82, 21.83], [-2.78, 8.72, 22.41], [-1.42, 10.62, 22.99], [-5.56, 6.23, 23.66], [-4.14, 8.04, 24.27], [2.78, 3.74, 24.9], [4.2, 5.66, 25.52], [-2.86, 7.42, 26.23], [-1.43, 9.26, 26.77], [5.53, 4.91, 27.37], [-4.21, 6.83, 28.13], [2.65, 2.44, 28.75], [4.18, 4.23, 29.24], [0.33, 0.32, 29.32], [1.36, 1.84, 30.81], [-2.43, 10.04, 30.78], [1.17, 5.48, 6.91], [5.97, 7.25, 8.03], [-1.32, 3.12, 7.91], [-2.79, 4.89, 8.63], [4.09, 6.81, 9.36], [-0.0, 2.62, 9.94], [1.45, 4.46, 10.6], [5.55, 6.27, 11.2], [-1.41, 1.88, 11.86], [-2.78, 3.75, 12.46], [-1.42, 5.65, 13.04], [0.0, 1.26, 13.7], [4.2, 9.3, 14.32], [0.0, 4.99, 14.95], [6.98, 6.91, 15.57], [-2.78, 2.5, 16.19], [-1.42, 4.34, 16.86], [0.0, 0.01, 17.44], [4.14, 8.13, 18.01], [0.0, 3.74, 18.68], [1.42, 5.56, 19.3], [5.56, 7.48, 19.92], [-1.36, 3.18, 20.55], [-2.78, 4.99, 21.17], [4.14, 6.82, 21.83], [0.0, 2.5, 22.41], [1.36, 4.39, 22.99], [5.56, 6.23, 23.66], [-1.36, 1.82, 24.27], [-2.78, 3.74, 24.9], [-1.36, 5.66, 25.52], [-0.06, 1.2, 26.2], [1.39, 3.02, 26.79], [0.04, 4.93, 27.31], [6.74, 6.93, 27.96], [-2.81, 2.59, 28.86], [-1.14, 4.28, 29.27], [2.68, 6.12, 29.84], [3.93, 8.14, 30.52], [0.94, 4.15, 30.58], [3.95, 6.6, 53.73], [6.04, 5.28, 54.54], [-2.29, 10.21, 52.2], [-4.38, 8.61, 52.07], [-0.21, 0.84, 49.92], [6.05, 5.46, 49.96], [-2.3, 10.18, 47.78], [-0.21, 8.59, 47.78], [-0.21, 0.85, 45.62], [6.04, 5.48, 45.62], [-2.3, 10.18, 43.45], [-0.21, 8.59, 43.45], [-0.21, 0.85, 41.29], [6.04, 5.48, 41.29], [-2.3, 10.18, 39.13], [-0.21, 8.59, 39.13], [-0.2, 0.86, 36.97], [6.07, 5.48, 36.99], [-2.21, 10.32, 34.76], [-0.26, 8.58, 34.85], [0.03, 0.7, 32.77], [6.17, 5.51, 32.54], [-0.22, 0.38, 53.73], [-6.47, 5.28, 54.54], [1.88, 10.21, 52.2], [-0.21, 8.61, 52.07], [-4.38, 7.06, 49.92], [-6.47, 5.46, 49.96], [1.87, 10.18, 47.78], [3.96, 8.59, 47.78], [-4.38, 7.07, 45.62], [-6.47, 5.48, 45.62], [1.87, 10.18, 43.45], [3.96, 8.59, 43.45], [-4.38, 7.07, 41.29], [-6.47, 5.48, 41.29], [1.87, 10.18, 39.13], [3.96, 8.59, 39.13], [-4.37, 7.11, 36.94], [-6.46, 5.51, 37.03], [1.86, 10.06, 35.02], [3.95, 8.52, 34.88], [-4.37, 6.7, 33.24], [-6.4, 5.17, 32.83], [-0.22, 6.6, 53.73], [1.87, 5.28, 54.54], [1.88, 3.99, 52.2], [-0.21, 2.38, 52.07], [3.96, 7.06, 49.92], [1.88, 5.46, 49.96], [1.87, 3.96, 47.78], [-4.38, 8.59, 47.78], [3.96, 7.07, 45.62], [1.87, 5.48, 45.62], [1.87, 3.96, 43.45], [-4.38, 8.59, 43.45], [3.96, 7.07, 41.29], [1.87, 5.48, 41.29], [1.87, 3.96, 39.13], [-4.38, 8.59, 39.13], [3.97, 7.02, 37.02], [1.86, 5.48, 36.94], [1.83, 4.04, 34.7], [-4.35, 8.76, 34.81], [4.06, 7.03, 32.71], [1.82, 5.59, 32.48], [-4.39, 6.6, 53.73], [-2.3, 5.28, 54.54], [-2.29, 3.99, 52.2], [3.96, 8.61, 52.07], [-0.21, 7.06, 49.92], [-2.3, 5.46, 49.96], [-2.3, 3.96, 47.78], [-0.21, 2.37, 47.78], [-0.21, 7.07, 45.62], [-2.3, 5.48, 45.62], [-2.3, 3.96, 43.45], [-0.21, 2.37, 43.45], [-0.21, 7.07, 41.29], [-2.3, 5.48, 41.29], [-2.3, 3.96, 39.13], [-0.21, 2.37, 39.13], [-0.24, 7.04, 36.99], [-2.32, 5.45, 36.94], [-2.34, 3.88, 34.79], [-0.18, 2.38, 34.78], [-0.38, 7.04, 32.71], [-2.33, 5.3, 32.54]], "largest_force_eV_per_A": 0.019}, "notes_on_the_results": {"warnings": ["In r²SCAN's narrower gaps the two crystals' bands overlap, so charge that passes between them may make the offsets too small."]}, "run_times": ["structure search with the learned potential PET-MAD and D3 (208 atoms): 603 s on 16 vCPUs (AMD EPYC).", "r²SCAN+rVV10 potentials and edges of a bulk crystal in our DFT code, 2 runs (2 to 8 atoms): 4 to 9 s each on 16 vCPUs (AMD EPYC, Intel Xeon).", "HSE06 band edges of a bulk crystal in our DFT code, 2 runs (2 to 8 atoms): 8 to 12 s each on 16 vCPUs (AMD EPYC).", "r²SCAN+rVV10 relaxation of a slab in our DFT code, 5 runs (88 to 208 atoms): 120 to 1,924 s each on 16 vCPUs (AMD EPYC, Intel Xeon).", "r²SCAN+rVV10 single point of a slab in our DFT code, 5 runs (88 to 208 atoms): 39 to 373 s each on 16 vCPUs (AMD EPYC)."]}